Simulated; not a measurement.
{"material": "R-3 Mo₃Te₄(11-20) on P-3m1 SnS₂(0001)", "family": "metals on semiconductors and insulators", "design": {"substrate": "SnS2", "film": "Mo3Te4", "fit": 1}, "method": "One abrupt interface between two stoichiometric slabs in vacuum, at 0 K, with the film strained to the substrate. Indices are on the axes of each space group's standard setting. Each crystal was relaxed beforehand in r²SCAN+rVV10 in VASP. The learned potential PET-MAD ranked its faces and endings, and with D3 chose the arrangement, and but for magnetic metals and some other magnets set the film's thinning and inner displacements and each slab's far face, which DFT holds as they are. r²SCAN+rVV10 in our DFT code (PAW, 480 eV, dipole correction) relaxed up to 6 Å on each side of the interface, and the same atoms of each slab alone, for up to three pairs of endings. The values are those of the pair with the highest work of separation less the cost of its two cuts, which is the potential's less what the bare slabs gain in DFT. Band edges are those of the unstrained bulk crystals in HSE06, plus any spin–orbit shift from r²SCAN in VASP, lined up by the atoms' potentials in each slab's middle, and followed to the interface along any field there.", "check_against_measurements": {"summary": "The barriers were compared with published measurements on 249 pairs, whatever face was measured and with a pair's two barriers related by its measured gap, and were 0.45 eV off for electrons and 0.53 for holes (root mean square), with the largest misses on wide gaps. Their differences between two substrates under one metal beat predicting none, though for electrons only narrowly without the gaps of over 5 eV, but those between two metals on one substrate didn't: they were 0.44 eV off against 0.38, though 70% of those measured at 0.2 eV or more had the right sign. The works were compared with those of 62 pairs, mostly from liquid drops on ceramics or glass and then raised by 28% (the median by which the solid metals' calculated surface energies exceed their liquids' measured surface tensions), and were 0.76 J/m² too high on average, most of all on nitrides, SiC and diamond, and their differences were worse than predicting none (1.04 against 0.54 J/m²). The dipole is unchecked. Where two metals' barriers were calculated to differ by 0.65 eV or more, the measured difference was typically a third of that, so a ranking of metals is the calculation's, and may not hold in real contacts. The 25 electron barriers that were calculated at 0.6 eV or less, with 1.5 eV or more for holes, were 0.5 eV too low on average. About a fifth of the library was added after this comparison: most of its magnets, ordered alloys and semimetals, every crystal of over 24 atoms, and those with Pr, Nd or a noble gas. Eleven electron barriers with those metals, seven of them Cr's, were then 0.77 eV off, or 0.43 without Cr on BN, which was 2.2 eV too low. Three more were stopped unfinished.", "properties": {"electron barrier": {"bar": "missed, with an error in a change of substrate of 0.63 eV, against a bar of 0.40 and 1.31 for predicting no change", "least_change_taken_as_resolved": "0.65 eV"}, "hole barrier": {"bar": "missed, with an error in a change of substrate of 0.80 eV, against a bar of 0.40 and 1.71 for predicting no change", "least_change_taken_as_resolved": "0.8 eV"}}, "failed": {"a barrier's change between two metals on one substrate": "an error of 0.44 eV, against a bar of 0.40 and 0.38 for predicting no change", "work of separation": "an error in a change of 1.04 J/m², against a bar of 0.45 and 0.54 for predicting no change"}}, "known_limit": "Against measurements of liquid metals on crystals with a gap, this method's works of separation did worse than predicting no change. They are those of ideal, clean faces, and can be many times the measured ones, above all on diamond, SiC and nitrides.", "warnings": ["Nothing tests how far the two crystals would react in time, or whether this interface could be grown. Other faces, endings or oxygen contents can give very different values."], "substrate": {"formula": "SnS2", "space_group": "P-3m1", "lattice_lengths_A": [3.664, 3.664, 5.928], "face": "(0001)", "cells_in_the_ending": 1, "outer_planes_before_relaxing": "S, Sn at 1.5 Å, S at 2.9 Å", "on_the_relaxed_bare_face": "each element's outermost atom lies at a depth of 0.0 Å for S and 1.5 Å for Sn", "hse06_gap_eV": 2.28, "r2scan_rvv10_gap_without_spin_orbit_coupling_eV": 1.69, "spin_orbit_coupling_included": true, "bare_ionisation_energy_eV": 7.31, "bare_electron_affinity_eV": 5.03}, "film": {"formula": "Mo3Te4", "space_group": "R-3", "lattice_lengths_A": [10.278, 10.278, 11.773], "face": "(11-20)", "cells_in_the_ending": 1, "outer_planes_before_relaxing": "Te, Te at 1.3 Å, MoTe at 1.8 Å, Mo₂ at 2.4 Å (the cut goes through a plane of Te₂, and leaves it partly filled, with Te)", "on_the_relaxed_bare_face": "each element's outermost atom lies at a depth of 0.0 Å for Te and 1.6 Å for Mo", "note": "The lattice lengths are the unstrained crystal's, and the bare levels the strained film's.", "bare_work_function_eV": 5.33}, "fit": "2 cells of Mo₃Te₄(11-20) on 12 of SnS₂(0001), with [1-10-1] along [11-20], in 139.5 Å² and 228 atoms; the film is strained by +4.5% and −4.4% in the plane and +0.5% along its normal", "values": {"electron_barrier_eV": 0.46, "hole_barrier_eV": 1.82, "work_of_separation_J_per_m2": 0.14, "shortest_distance_across_A": 3.39, "interface_dipole_eV": -0.16}, "standard_errors": {}, "definitions": {"electron_barrier_eV": "The substrate's conduction edge less the Fermi level.", "hole_barrier_eV": "The Fermi level less the substrate's valence edge.", "work_of_separation_J_per_m2": "The energy to part the interface into two relaxed slabs, with the film still strained.", "shortest_distance_across_A": "The shortest distance between an atom of the substrate and one of the film.", "interface_dipole_eV": "How far joining raises the film's levels against the substrate's, from where a common vacuum level puts them."}, "search": ["the learned potential PET-MAD, with D3's dispersion, relaxed 32 placings, and has a work of separation of 0.15 J/m² for this one", "SnS₂ ends, before relaxing and in one cell of its face, in S, Sn at 1.5 Å, S at 2.9 Å", "Mo₃Te₄ ends, before relaxing and in one cell of its face, in Te, Te at 1.3 Å, MoTe at 1.8 Å, Mo₂ at 2.4 Å (the cut goes through a plane of Te₂, and leaves it partly filled, with Te)"], "other_endings": [], "bonding": "shortest distance across 3.39 Å (Te–S, the film's atom first); contacts within 1.17 times their covalent radii and 0.7 Å of both atoms' shortest: none", "structure": {"cell_A": [[-7.328, 0.0, 0.0], [0.0, -19.038, 0.0], [0.0, 0.0, 53.76]], "symbols": "S Sn S S Sn S S Sn S S Sn S S Sn S S Sn S S Sn S S Sn S S Sn S S Sn S S Sn S S Sn S S Sn S S Sn S S Sn S S Sn S S Sn S S Sn S S Sn S S Sn S S Sn S S Sn S S Sn S S Sn S S Sn S S Sn S S Sn S S Sn S S Sn S S Sn S S Sn S S Sn S S Sn S S Sn S S Sn S S Sn S S Sn S S Sn S S Sn S S Sn S S Sn S S Sn S S Sn S S Sn S S Sn S S Sn S S Sn S S Sn S Te Te Mo Te Mo Mo Te Te Mo Mo Te Mo Te Te Te Te Mo Te Mo Mo Te Te Mo Mo Te Mo Te Te Te Te Mo Te Mo Mo Te Te Mo Mo Te Mo Te Te Te Te Mo Te Mo Mo Te Te Mo Mo Te Mo Te Te Te Te Mo Te Mo Mo Te Te Mo Mo Te Mo Te Te Te Te Mo Te Mo Mo Te Te Mo Mo Te Mo Te Te", "substrate_atoms": 144, "positions_from_the_learned_potential_A": [[-3.66, -14.8, 6.82], [-5.49, -15.86, 8.29], [-5.5, -13.75, 9.75], [-3.66, -14.81, 12.75], [-5.5, -15.87, 14.21], [-5.5, -13.75, 15.68], [-3.66, -14.81, 18.68], [-5.5, -15.87, 20.14], [-5.5, -13.75, 21.6], [-3.64, -14.81, 24.56], [-5.49, -15.89, 25.98], [-5.49, -13.81, 27.46], [-7.33, -14.8, 6.82], [-1.83, -15.86, 8.29], [-1.83, -13.75, 9.75], [-0.0, -14.81, 12.75], [-1.83, -15.87, 14.21], [-1.83, -13.75, 15.68], [-0.0, -14.81, 18.68], [-1.83, -15.87, 20.14], [-1.83, -13.75, 21.6], [-0.02, -14.8, 24.57], [-1.83, -15.86, 26.05], [-1.83, -13.75, 27.52], [-1.83, -11.63, 6.82], [-3.66, -12.69, 8.29], [-3.66, -10.57, 9.75], [-1.83, -11.63, 12.75], [-3.66, -12.69, 14.21], [-3.66, -10.58, 15.68], [-1.83, -11.63, 18.68], [-3.66, -12.69, 20.14], [-3.66, -10.58, 21.6], [-1.83, -11.62, 24.6], [-3.65, -12.7, 26.03], [-3.66, -10.6, 27.55], [-3.66, -8.46, 6.82], [-5.49, -9.52, 8.29], [-5.5, -7.4, 9.75], [-3.66, -8.46, 12.75], [-5.5, -9.52, 14.21], [-5.5, -7.4, 15.68], [-3.66, -8.46, 18.68], [-5.5, -9.52, 20.14], [-5.5, -7.4, 21.6], [-3.67, -8.46, 24.64], [-5.49, -9.52, 26.1], [-5.5, -7.41, 27.58], [-5.49, -11.63, 6.82], [-7.33, -12.69, 8.29], [-0.0, -10.57, 9.75], [-5.5, -11.63, 12.75], [-0.0, -12.69, 14.21], [-0.0, -10.58, 15.68], [-5.5, -11.63, 18.68], [-0.0, -12.69, 20.14], [-0.0, -10.58, 21.6], [-5.49, -11.62, 24.61], [-0.0, -12.7, 26.04], [-0.01, -10.59, 27.55], [-7.33, -8.46, 6.82], [-1.83, -9.52, 8.29], [-1.83, -7.4, 9.75], [-0.0, -8.46, 12.75], [-1.83, -9.52, 14.21], [-1.83, -7.4, 15.68], [-0.0, -8.46, 18.68], [-1.83, -9.52, 20.14], [-1.83, -7.4, 21.6], [-7.33, -8.46, 24.64], [-1.83, -9.52, 26.09], [-1.83, -7.41, 27.58], [-1.83, -5.29, 6.82], [-3.66, -6.34, 8.29], [-3.66, -4.23, 9.75], [-1.83, -5.29, 12.75], [-3.66, -6.35, 14.21], [-3.66, -4.23, 15.68], [-1.83, -5.29, 18.68], [-3.66, -6.35, 20.14], [-3.66, -4.23, 21.6], [-1.83, -5.31, 24.63], [-3.66, -6.35, 26.11], [-3.67, -4.21, 27.54], [-3.66, -2.11, 6.82], [-5.49, -3.17, 8.29], [-5.5, -1.05, 9.75], [-3.66, -2.12, 12.75], [-5.5, -3.17, 14.21], [-5.5, -1.06, 15.68], [-3.66, -2.12, 18.68], [-5.5, -3.17, 20.14], [-5.5, -1.06, 21.6], [-3.66, -2.13, 24.58], [-5.5, -3.18, 26.04], [-5.5, -1.02, 27.46], [-5.49, -5.29, 6.82], [-7.33, -6.34, 8.29], [-0.0, -4.23, 9.75], [-5.5, -5.29, 12.75], [-0.0, -6.35, 14.21], [-0.0, -4.23, 15.68], [-5.5, -5.29, 18.68], [-0.0, -6.35, 20.14], [-0.0, -4.23, 21.6], [-5.49, -5.31, 24.63], [-0.0, -6.35, 26.11], [-0.0, -4.22, 27.54], [-7.33, -2.11, 6.82], [-1.83, -3.17, 8.29], [-1.83, -1.05, 9.75], [-0.0, -2.12, 12.75], [-1.83, -3.17, 14.21], [-1.83, -1.06, 15.68], [-0.0, -2.12, 18.68], [-1.83, -3.17, 20.14], [-1.83, -1.06, 21.6], [-0.01, -2.14, 24.58], [-1.83, -3.18, 26.05], [-1.83, -1.05, 27.5], [-1.83, -17.98, 6.82], [-3.66, -19.04, 8.29], [-3.66, -16.92, 9.75], [-1.83, -17.98, 12.75], [-3.66, -0.0, 14.21], [-3.66, -16.92, 15.68], [-1.83, -17.98, 18.68], [-3.66, -0.0, 20.14], [-3.66, -16.92, 21.6], [-1.83, -17.98, 24.55], [-3.65, -19.04, 26.0], [-3.67, -16.93, 27.48], [-5.49, -17.98, 6.82], [-7.33, -19.04, 8.29], [-0.0, -16.92, 9.75], [-5.5, -17.98, 12.75], [0.0, 0.0, 14.21], [-0.0, -16.92, 15.68], [-5.5, -17.98, 18.68], [0.0, 0.0, 20.14], [-0.0, -16.92, 21.6], [-5.5, -17.98, 24.53], [-0.01, -19.04, 26.0], [-7.32, -16.93, 27.49], [-4.16, -1.05, 46.94], [-0.37, -1.25, 45.63], [-5.4, -2.82, 45.24], [-3.12, -4.32, 45.15], [-5.28, -0.23, 44.58], [-3.08, -1.68, 44.44], [-6.79, -4.66, 43.78], [-2.96, -18.03, 43.83], [-6.67, -2.0, 43.09], [-4.43, -3.46, 42.89], [-6.7, -18.34, 42.4], [-4.28, -0.8, 42.23], [-2.02, -2.46, 41.95], [-3.95, -5.98, 41.74], [-5.68, -2.44, 40.56], [-0.31, -5.91, 40.39], [-5.41, -17.11, 40.11], [-3.02, -18.6, 39.92], [-5.18, -4.97, 39.44], [-2.98, -6.45, 39.22], [-6.81, -18.88, 38.57], [-2.82, -3.81, 38.57], [-6.65, -16.24, 37.92], [-4.45, -17.72, 37.7], [-6.62, -4.08, 37.22], [-4.24, -5.57, 37.03], [-2.0, -16.77, 36.75], [-3.95, -1.21, 36.58], [-5.68, -16.72, 35.39], [-0.28, -1.18, 35.19], [-5.35, -2.87, 34.93], [-2.89, -4.35, 34.81], [-5.21, -0.2, 34.2], [-2.95, -1.66, 34.06], [-6.66, -4.69, 33.33], [-2.85, -18.06, 33.31], [-6.57, -2.0, 32.73], [-4.31, -3.49, 32.64], [-6.51, -18.43, 31.89], [-4.24, -0.9, 31.89], [-1.93, -2.45, 31.52], [-5.48, -2.78, 30.33], [-4.16, -10.57, 46.94], [-0.37, -10.77, 45.63], [-5.4, -12.34, 45.24], [-3.12, -13.84, 45.15], [-5.28, -9.75, 44.58], [-3.08, -11.2, 44.44], [-6.79, -14.17, 43.78], [-2.96, -8.51, 43.83], [-6.67, -11.52, 43.09], [-4.43, -12.98, 42.89], [-6.7, -8.82, 42.4], [-4.28, -10.31, 42.23], [-2.02, -11.98, 41.95], [-3.95, -15.5, 41.74], [-5.68, -11.96, 40.56], [-0.31, -15.42, 40.39], [-5.41, -7.59, 40.11], [-3.02, -9.08, 39.92], [-5.18, -14.48, 39.44], [-2.98, -15.97, 39.22], [-6.81, -9.36, 38.57], [-2.82, -13.33, 38.57], [-6.65, -6.72, 37.92], [-4.45, -8.2, 37.7], [-6.62, -13.6, 37.22], [-4.24, -15.09, 37.03], [-2.0, -7.25, 36.75], [-3.95, -10.73, 36.58], [-5.69, -7.19, 35.4], [-0.29, -10.68, 35.21], [-5.36, -12.36, 34.92], [-2.93, -13.86, 34.75], [-5.22, -9.7, 34.22], [-2.96, -11.16, 34.05], [-6.68, -14.17, 33.3], [-2.84, -8.49, 33.36], [-6.59, -11.47, 32.74], [-4.35, -12.93, 32.59], [-6.54, -8.85, 31.92], [-4.24, -10.32, 31.9], [-1.95, -11.89, 31.5], [-5.53, -12.09, 30.3]], "relaxed_positions_A": [[-3.66, -14.8, 6.82], [-5.49, -15.86, 8.29], [-5.5, -13.75, 9.75], [-3.66, -14.81, 12.75], [-5.5, -15.87, 14.21], [-5.5, -13.75, 15.68], [-3.66, -14.81, 18.68], [-5.5, -15.87, 20.14], [-5.5, -13.75, 21.6], [-3.65, -14.78, 24.6], [-5.5, -15.87, 26.01], [-5.5, -13.79, 27.49], [-7.33, -14.8, 6.82], [-1.83, -15.86, 8.29], [-1.83, -13.75, 9.75], [0.0, -14.81, 12.75], [-1.83, -15.87, 14.21], [-1.83, -13.75, 15.68], [0.0, -14.81, 18.68], [-1.83, -15.87, 20.14], [-1.83, -13.75, 21.6], [-0.02, -14.78, 24.6], [-1.84, -15.85, 26.07], [-1.84, -13.74, 27.56], [-1.83, -11.63, 6.82], [-3.66, -12.69, 8.29], [-3.66, -10.57, 9.75], [-1.83, -11.63, 12.75], [-3.66, -12.69, 14.21], [-3.66, -10.58, 15.68], [-1.83, -11.63, 18.68], [-3.66, -12.69, 20.14], [-3.66, -10.58, 21.6], [-1.84, -11.61, 24.63], [-3.66, -12.67, 26.09], [-3.66, -10.57, 27.6], [-3.66, -8.46, 6.82], [-5.49, -9.52, 8.29], [-5.5, -7.4, 9.75], [-3.66, -8.46, 12.75], [-5.5, -9.52, 14.21], [-5.5, -7.4, 15.68], [-3.66, -8.46, 18.68], [-5.5, -9.52, 20.14], [-5.5, -7.4, 21.6], [-3.68, -8.46, 24.66], [-5.5, -9.5, 26.15], [-5.51, -7.4, 27.64], [-5.49, -11.63, 6.82], [-7.33, -12.69, 8.29], [-0.0, -10.57, 9.75], [-5.5, -11.63, 12.75], [0.0, -12.69, 14.21], [0.0, -10.58, 15.68], [-5.5, -11.63, 18.68], [0.0, -12.69, 20.14], [0.0, -10.58, 21.6], [-5.5, -11.6, 24.66], [-0.02, -12.67, 26.09], [-0.02, -10.56, 27.59], [-7.33, -8.46, 6.82], [-1.83, -9.52, 8.29], [-1.83, -7.4, 9.75], [0.0, -8.46, 12.75], [-1.83, -9.52, 14.21], [-1.83, -7.4, 15.68], [0.0, -8.46, 18.68], [-1.83, -9.52, 20.14], [-1.83, -7.4, 21.6], [-7.33, -8.46, 24.67], [-1.84, -9.5, 26.12], [-1.84, -7.39, 27.62], [-1.83, -5.29, 6.82], [-3.66, -6.34, 8.29], [-3.66, -4.23, 9.75], [-1.83, -5.29, 12.75], [-3.66, -6.35, 14.21], [-3.66, -4.23, 15.68], [-1.83, -5.29, 18.68], [-3.66, -6.35, 20.14], [-3.66, -4.23, 21.6], [-1.84, -5.31, 24.69], [-3.68, -6.36, 26.15], [-3.66, -4.22, 27.6], [-3.66, -2.11, 6.82], [-5.49, -3.17, 8.29], [-5.5, -1.05, 9.75], [-3.66, -2.12, 12.75], [-5.5, -3.17, 14.21], [-5.5, -1.06, 15.68], [-3.66, -2.12, 18.68], [-5.5, -3.17, 20.14], [-5.5, -1.06, 21.6], [-3.68, -2.14, 24.63], [-5.51, -3.18, 26.12], [-5.51, -1.01, 27.5], [-5.49, -5.29, 6.82], [-7.33, -6.34, 8.29], [-0.0, -4.23, 9.75], [-5.5, -5.29, 12.75], [0.0, -6.35, 14.21], [0.0, -4.23, 15.68], [-5.5, -5.29, 18.68], [0.0, -6.35, 20.14], [0.0, -4.23, 21.6], [-5.5, -5.31, 24.67], [-0.0, -6.35, 26.15], [-0.03, -4.22, 27.59], [-7.33, -2.11, 6.82], [-1.83, -3.17, 8.29], [-1.83, -1.05, 9.75], [0.0, -2.12, 12.75], [-1.83, -3.17, 14.21], [-1.83, -1.06, 15.68], [0.0, -2.12, 18.68], [-1.83, -3.17, 20.14], [-1.83, -1.06, 21.6], [-0.0, -2.14, 24.64], [-1.84, -3.17, 26.11], [-1.84, -1.03, 27.55], [-1.83, -17.98, 6.82], [-3.66, -19.04, 8.29], [-3.66, -16.92, 9.75], [-1.83, -17.98, 12.75], [-3.66, 0.0, 14.21], [-3.66, -16.92, 15.68], [-1.83, -17.98, 18.68], [-3.66, 0.0, 20.14], [-3.66, -16.92, 21.6], [-1.84, -17.96, 24.59], [-3.66, -19.03, 26.05], [-3.67, -16.92, 27.51], [-5.49, -17.98, 6.82], [-7.33, -19.04, 8.29], [-0.0, -16.92, 9.75], [-5.5, -17.98, 12.75], [0.0, 0.0, 14.21], [0.0, -16.92, 15.68], [-5.5, -17.98, 18.68], [0.0, 0.0, 20.14], [0.0, -16.92, 21.6], [-5.5, -17.98, 24.57], [-0.02, -19.02, 26.05], [-7.33, -16.91, 27.52], [-4.14, -1.02, 47.1], [-0.35, -1.22, 45.8], [-5.38, -2.79, 45.41], [-3.1, -4.29, 45.32], [-5.26, -0.2, 44.75], [-3.07, -1.65, 44.6], [-6.77, -4.63, 43.95], [-2.95, -18.0, 43.99], [-6.65, -1.97, 43.25], [-4.41, -3.43, 43.06], [-6.68, -18.31, 42.57], [-4.26, -0.77, 42.39], [-2.01, -2.43, 42.12], [-3.93, -5.95, 41.9], [-5.66, -2.41, 40.72], [-0.29, -5.88, 40.56], [-5.39, -17.08, 40.27], [-3.01, -18.57, 40.09], [-5.16, -4.94, 39.6], [-2.96, -6.42, 39.39], [-6.79, -18.85, 38.73], [-2.8, -3.78, 38.73], [-6.63, -16.21, 38.08], [-4.43, -17.69, 37.87], [-6.61, -4.05, 37.38], [-4.22, -5.54, 37.2], [-1.98, -16.74, 36.91], [-3.94, -1.18, 36.75], [-5.68, -16.7, 35.54], [-0.28, -1.2, 35.33], [-5.32, -2.84, 35.11], [-2.92, -4.36, 34.91], [-5.18, -0.21, 34.42], [-2.97, -1.68, 34.24], [-6.58, -4.71, 33.46], [-2.85, -18.13, 33.35], [-6.6, -2.0, 32.94], [-4.3, -3.47, 32.75], [-6.52, -18.43, 32.09], [-4.3, -0.91, 32.0], [-1.97, -2.43, 31.67], [-5.53, -2.77, 30.45], [-4.14, -10.54, 47.1], [-0.35, -10.74, 45.8], [-5.38, -12.31, 45.41], [-3.1, -13.81, 45.32], [-5.27, -9.72, 44.75], [-3.07, -11.17, 44.6], [-6.77, -14.14, 43.95], [-2.95, -8.48, 43.99], [-6.65, -11.49, 43.25], [-4.41, -12.95, 43.06], [-6.68, -8.79, 42.57], [-4.26, -10.28, 42.39], [-2.01, -11.95, 42.12], [-3.93, -15.47, 41.9], [-5.66, -11.93, 40.72], [-0.29, -15.39, 40.56], [-5.39, -7.56, 40.27], [-3.01, -9.05, 40.09], [-5.16, -14.46, 39.6], [-2.96, -15.94, 39.39], [-6.79, -9.33, 38.73], [-2.8, -13.3, 38.73], [-6.63, -6.69, 38.08], [-4.43, -8.17, 37.87], [-6.61, -13.57, 37.38], [-4.22, -15.06, 37.2], [-1.98, -7.22, 36.91], [-3.94, -10.7, 36.75], [-5.69, -7.16, 35.55], [-0.29, -10.7, 35.36], [-5.34, -12.35, 35.1], [-2.95, -13.87, 34.86], [-5.19, -9.7, 34.46], [-2.98, -11.17, 34.23], [-6.59, -14.17, 33.42], [-2.85, -8.56, 33.42], [-6.63, -11.46, 32.95], [-4.33, -12.92, 32.72], [-6.55, -8.84, 32.15], [-4.31, -10.33, 32.04], [-1.99, -11.86, 31.65], [-5.57, -12.12, 30.44]], "largest_force_eV_per_A": 0.126}, "run_times": ["structure search with the learned potential PET-MAD and D3 (228 atoms): 613 s on 16 vCPUs (AMD EPYC).", "r²SCAN+rVV10 potentials and edges of a bulk crystal in our DFT code (3 atoms): 4 s on 16 vCPUs (AMD EPYC).", "HSE06 band edges of a bulk crystal in our DFT code (3 atoms): 7 s on 16 vCPUs (Intel Xeon).", "r²SCAN+rVV10 relaxation of a slab in our DFT code, 3 runs (84 to 228 atoms): 95 to 2,347 s each on 16 vCPUs (Intel Xeon).", "r²SCAN+rVV10 single point of a slab in our DFT code (228 atoms): 335 s on 60 vCPUs (Intel Xeon).", "r²SCAN+rVV10 single point of a slab in our DFT code, 2 runs (84 to 144 atoms): 100 to 155 s each on 16 vCPUs (Intel Xeon)."]}